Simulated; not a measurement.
{"series": "Adsorption of the compounds MF6 on bare α-Al₂O₃(0001)", "what_changes": "the central atom M", "about": "These values are gathered from the members' own records, and the series may have further members that aren't given here. A pair of members is compared in the methods that have both. The methods disagree on it if two put it in opposite orders, each by more than any stated margin, and it's otherwise too close to tell if one is within that margin. Signs are counted likewise. A percentage is null where the mean size is within the margin. Agreement between methods doesn't show that they're right.", "quantities": [{"quantity": "adsorption energy, in eV", "methods_and_checks": ["Plane-wave PAW DFT, with one adsorbate in a periodic slab's cell. A learned potential proposed the poses, r²SCAN+rVV10 relaxed the best, and the other functionals took its lowest structure, which they relaxed again on metals and left as it was elsewhere, so another form may be lower in them. Each value is for the lowest structure found in which the adsorbate stays whole, counted from the clean slab and the free adsorbate, and is negative for binding. A member that reacted in every start, or in effect in its lowest structure, is missing. Reactions weren't searched for and no barrier was calculated, so a member with no remark on a lower product may be only metastable too. Members can also differ in their cell, as each one's coverage shows, and unlike surfaces in their slab's thickness and in how fully they're ended."], "members": [{"member": "SF6", "note": "0.7 per nm²; F bonded to the surface's Al at 2.03 Å; its class is unchecked against measurements", "r²SCAN+rVV10": -0.47, "rev-vdW-DF2": -0.33, "RPBE-D3": -0.29, "HSE06-D3": -0.42, "ωB97M-V": -0.44}, {"member": "MoF6", "note": "0.7 per nm²; Mo bonded to the surface's O at 1.83 Å, with 1 Mo–F bond much stretched, with 1 Al–O bond of the slab opened; the search also met a lower product of a reaction, at -4.06 eV in r²SCAN+rVV10; its class is unchecked against measurements; its own record has a doubt", "r²SCAN+rVV10": -2.32, "rev-vdW-DF2": -2.02, "RPBE-D3": -1.96, "HSE06-D3": -2.11, "ωB97M-V": -2.19}, {"member": "WF6", "note": "0.7 per nm²; W bonded to the surface's O at 1.86 Å, with 1 W–F bond much stretched, with 1 Al–O bond of the slab opened; the search also met a lower product of a reaction, at -3.83 eV in r²SCAN+rVV10; its class is unchecked against measurements; its own record has a doubt", "r²SCAN+rVV10": -2.2, "rev-vdW-DF2": -1.85, "RPBE-D3": -1.67, "HSE06-D3": -2.06, "ωB97M-V": -2.13}], "agreement": {"margin": 0.05, "all methods": {"on_each_member's_sign": {"agree": 3, "disagree": 0}, "on_each_pair's_order": {"agree": 2, "disagree": 0, "too_close_to_tell": 1}}, "rev-vdW-DF2 against r²SCAN+rVV10": {"on_each_member's_sign": {"agree": 3, "disagree": 0}, "on_each_pair's_order": {"agree": 3, "disagree": 0}, "mean_difference": 0.263, "mean_absolute_difference_as_percent_of_the_mean_size": 15.8, "mean_absolute_difference_in_changes_between_members_as_percent_of_their_mean_size": 11.4}, "RPBE-D3 against r²SCAN+rVV10": {"on_each_member's_sign": {"agree": 3, "disagree": 0}, "on_each_pair's_order": {"agree": 3, "disagree": 0}, "mean_difference": 0.357, "mean_absolute_difference_as_percent_of_the_mean_size": 21.4, "mean_absolute_difference_in_changes_between_members_as_percent_of_their_mean_size": 18.9}, "HSE06-D3 against r²SCAN+rVV10": {"on_each_member's_sign": {"agree": 3, "disagree": 0}, "on_each_pair's_order": {"agree": 2, "disagree": 0, "too_close_to_tell": 1}, "mean_difference": 0.133, "mean_absolute_difference_as_percent_of_the_mean_size": 8.0, "mean_absolute_difference_in_changes_between_members_as_percent_of_their_mean_size": 8.6}, "ωB97M-V against r²SCAN+rVV10": {"on_each_member's_sign": {"agree": 3, "disagree": 0}, "on_each_pair's_order": {"agree": 3, "disagree": 0}, "mean_difference": 0.0767, "mean_absolute_difference_as_percent_of_the_mean_size": 4.6, "mean_absolute_difference_in_changes_between_members_as_percent_of_their_mean_size": 5.4}}}]}